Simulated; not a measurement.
{"material": "I4/mcm CuAl₂(110) on Pnna BiNbO₄(010)", "family": "metals on semiconductors and insulators", "design": {"substrate": "BiNbO4", "film": "CuAl2", "fit": 1}, "method": "One abrupt interface between two stoichiometric slabs in vacuum, at 0 K, with the film strained to the substrate. Indices are on the axes of each space group's standard setting. Each crystal was relaxed beforehand in r²SCAN+rVV10 in VASP. The learned potential PET-MAD ranked its faces and endings, and with D3 chose the arrangement, and but for magnetic metals and some other magnets set the film's thinning and inner displacements and each slab's far face, which DFT holds as they are. r²SCAN+rVV10 in our DFT code (PAW, 480 eV, dipole correction) relaxed up to 6 Å on each side of the interface, and the same atoms of each slab alone, for up to three pairs of endings. The values are those of the pair with the highest work of separation less the cost of its two cuts, which is the potential's less what the bare slabs gain in DFT. Band edges are those of the unstrained bulk crystals in HSE06, plus any spin–orbit shift from r²SCAN in VASP, lined up by the atoms' potentials in each slab's middle, and followed to the interface along any field there.", "check_against_measurements": {"summary": "The barriers were compared with published measurements on 249 pairs, whatever face was measured and with a pair's two barriers related by its measured gap, and were 0.45 eV off for electrons and 0.53 for holes (root mean square), with the largest misses on wide gaps. Their differences between two substrates under one metal beat predicting none, though for electrons only narrowly without the gaps of over 5 eV, but those between two metals on one substrate didn't: they were 0.44 eV off against 0.38, though 70% of those measured at 0.2 eV or more had the right sign. The works were compared with those of 62 pairs, mostly from liquid drops on ceramics or glass and then raised by 28% (the median by which the solid metals' calculated surface energies exceed their liquids' measured surface tensions), and were 0.76 J/m² too high on average, most of all on nitrides, SiC and diamond, and their differences were worse than predicting none (1.04 against 0.54 J/m²). The dipole is unchecked. Where two metals' barriers were calculated to differ by 0.65 eV or more, the measured difference was typically a third of that, so a ranking of metals is the calculation's, and may not hold in real contacts. The 25 electron barriers that were calculated at 0.6 eV or less, with 1.5 eV or more for holes, were 0.5 eV too low on average. About a fifth of the library was added after this comparison: most of its magnets, ordered alloys and semimetals, every crystal of over 24 atoms, and those with Pr, Nd or a noble gas. Eleven electron barriers with those metals, seven of them Cr's, were then 0.77 eV off, or 0.43 without Cr on BN, which was 2.2 eV too low. Three more were stopped unfinished.", "properties": {"electron barrier": {"bar": "missed, with an error in a change of substrate of 0.63 eV, against a bar of 0.40 and 1.31 for predicting no change", "least_change_taken_as_resolved": "0.65 eV"}, "hole barrier": {"bar": "missed, with an error in a change of substrate of 0.80 eV, against a bar of 0.40 and 1.71 for predicting no change", "least_change_taken_as_resolved": "0.8 eV"}}, "failed": {"a barrier's change between two metals on one substrate": "an error of 0.44 eV, against a bar of 0.40 and 0.38 for predicting no change", "work of separation": "an error in a change of 1.04 J/m², against a bar of 0.45 and 0.54 for predicting no change"}}, "warnings": ["Nothing tests how far the two crystals would react in time, or whether this interface could be grown. Other faces, endings or oxygen contents can give very different values."], "caution": "Some of these results are doubtful; see the notes after them.", "substrate": {"formula": "BiNbO4", "space_group": "Pnna", "lattice_lengths_A": [5.681, 11.672, 4.98], "face": "(010)", "cells_in_the_ending": 1, "outer_planes_before_relaxing": "Bi, O₂ at 1.2 Å, O₂ at 2.2 Å, Nb₂ at 2.9 Å (the cut goes through a plane of Bi₂, and leaves it partly filled, with Bi)", "on_the_relaxed_bare_face": "each element's outermost atom lies at a depth of 0.0 Å for Bi, 0.5 Å for O and 2.1 Å for Nb", "hse06_gap_eV": 4.14, "r2scan_rvv10_gap_without_spin_orbit_coupling_eV": 3.42, "spin_orbit_coupling_included": true, "bare_ionisation_energy_eV": 5.96, "bare_electron_affinity_eV": 1.82}, "film": {"formula": "CuAl2", "space_group": "I4/mcm", "lattice_lengths_A": [5.99, 5.99, 4.791], "face": "(110)", "cells_in_the_ending": 1, "outer_planes_before_relaxing": "Al₂, Al at 1.3 Å, Cu₂ at 2.1 Å, Al at 2.9 Å", "on_the_relaxed_bare_face": "each element's outermost atom lies at a depth of 0.0 Å for Al and 2.1 Å for Cu", "note": "The lattice lengths are the unstrained crystal's, and the bare levels the strained film's.", "bare_work_function_eV": 4.58}, "fit": "4 cells of CuAl₂(110) on 3 of BiNbO₄(010), with [1-1-1] along [001], in 84.9 Å² and 216 atoms; the film is strained by +3.2% and +1.3% in the plane and −1.8% along its normal", "values": {"electron_barrier_eV": 1.54, "hole_barrier_eV": 2.6, "work_of_separation_J_per_m2": 1.85, "shortest_distance_across_A": 1.74, "interface_dipole_eV": 1.21}, "standard_errors": {}, "definitions": {"electron_barrier_eV": "The substrate's conduction edge less the Fermi level.", "hole_barrier_eV": "The Fermi level less the substrate's valence edge.", "work_of_separation_J_per_m2": "The energy to part the interface into two relaxed slabs, with the film still strained.", "shortest_distance_across_A": "The shortest distance between an atom of the substrate and one of the film.", "interface_dipole_eV": "How far joining raises the film's levels against the substrate's, from where a common vacuum level puts them."}, "search": ["the learned potential PET-MAD, with D3's dispersion, relaxed 32 placings of 2 pairs of endings, and has a work of separation of 1.78 J/m² for this one", "BiNbO₄ ends, before relaxing and in one cell of its face, in Bi, O₂ at 1.2 Å, O₂ at 2.2 Å, Nb₂ at 2.9 Å (the cut goes through a plane of Bi₂, and leaves it partly filled, with Bi)", "CuAl₂ ends, before relaxing and in one cell of its face, in Al₂, Al at 1.3 Å, Cu₂ at 2.1 Å, Al at 2.9 Å"], "other_endings": ["in the same DFT with CuAl₂ ending in Al, Cu₂ at 0.8 Å, Al at 1.5 Å, Al₂ at 2.9 Å, which ranks 1.18 J/m² behind: electron barrier 1.42 eV, hole barrier 2.72 eV, dipole +1.27 eV and work of separation 0.67 J/m², with a bare work function of 4.52 eV for CuAl₂ and Al–O nearest across (its joined cell's furthest atom, of Bi, moved 0.91 Å)"], "bonding": "shortest distance across 1.74 Å (Al–O, the film's atom first); contacts within 1.17 times their covalent radii and 0.7 Å of both atoms' shortest: Al–O 7.1 per nm² at 1.74–1.79 Å, Al–Bi 7.1 per nm² at 2.87–3.12 Å, Cu–Bi 2.4 per nm² at 2.94–2.96 Å", "structure": {"cell_A": [[4.98, 0.0, 0.0], [0.0, 17.042, 0.0], [0.0, 0.0, 48.0]], "symbols": "Bi O O O O Nb Nb O O O O Bi Bi O O O O Nb Nb O O O O Bi Bi O O O O Nb Nb O O O O Bi Bi O O O O Nb Nb O O O O Bi Bi O O O O Nb Nb O O O O Bi Bi O O O O Nb Nb O O O O Bi Bi O O O O Nb Nb O O O O Bi Bi O O O O Nb Nb O O O O Bi Bi O O O O Nb Nb O O O O Bi Bi O O O O Nb Nb O O O O Bi Bi O O O O Nb Nb O O O O Bi Bi O O O O Nb Nb O O O O Bi Al Cu Cu Al Al Al Al Cu Cu Al Al Al Al Cu Cu Al Al Al Al Cu Cu Al Al Al Al Cu Cu Al Al Al Al Cu Cu Al Al Al Al Cu Cu Al Al Al Al Cu Cu Al Al Al Al Cu Cu Al Al Al Al Cu Cu Al Al Al Al Cu Cu Al Al Al Al Cu Cu Al Al Al", "substrate_atoms": 144, "positions_from_the_learned_potential_A": [[3.58, 4.16, 6.56], [0.29, 5.04, 7.28], [4.37, 2.34, 7.14], [2.46, 0.7, 8.34], [2.59, 3.71, 8.36], [3.71, 1.89, 8.91], [1.11, 4.85, 9.02], [4.96, 0.7, 9.69], [0.07, 3.49, 9.66], [2.04, 5.19, 10.78], [2.89, 2.36, 10.68], [3.61, 4.26, 11.87], [1.37, 1.42, 11.87], [2.91, 0.47, 13.03], [2.07, 3.31, 13.03], [4.96, 4.88, 14.12], [0.02, 2.04, 14.12], [1.24, 3.7, 14.79], [3.73, 0.86, 14.79], [2.51, 4.88, 15.46], [2.47, 2.04, 15.46], [4.56, 0.47, 16.56], [0.42, 3.31, 16.56], [3.86, 4.26, 17.71], [1.12, 1.42, 17.71], [0.42, 5.21, 18.86], [4.56, 2.37, 18.86], [2.47, 0.8, 19.96], [2.51, 3.64, 19.96], [3.73, 1.98, 20.63], [1.24, 4.82, 20.63], [0.02, 0.8, 21.3], [4.96, 3.64, 21.3], [2.07, 5.21, 22.39], [2.91, 2.37, 22.39], [3.61, 4.26, 23.55], [1.37, 1.42, 23.55], [2.96, 0.55, 24.63], [2.06, 3.41, 24.72], [0.18, 5.26, 25.89], [4.85, 2.44, 25.69], [1.21, 3.81, 26.5], [3.86, 0.98, 26.36], [2.75, 4.83, 27.24], [2.36, 2.03, 27.12], [4.77, 0.79, 28.0], [0.28, 3.63, 28.17], [1.75, 0.68, 28.84], [3.58, 9.84, 6.56], [0.29, 10.72, 7.28], [4.37, 8.02, 7.14], [2.46, 6.38, 8.34], [2.59, 9.4, 8.36], [3.71, 7.57, 8.91], [1.11, 10.54, 9.02], [4.96, 6.38, 9.69], [0.07, 9.17, 9.66], [2.04, 10.87, 10.78], [2.89, 8.04, 10.68], [3.61, 9.94, 11.87], [1.37, 7.1, 11.87], [2.91, 6.15, 13.03], [2.07, 8.99, 13.03], [4.96, 10.56, 14.12], [0.02, 7.72, 14.12], [1.24, 9.38, 14.79], [3.73, 6.54, 14.79], [2.51, 10.56, 15.46], [2.47, 7.72, 15.46], [4.56, 6.15, 16.56], [0.42, 8.99, 16.56], [3.86, 9.94, 17.71], [1.12, 7.1, 17.71], [0.42, 10.89, 18.86], [4.56, 8.05, 18.86], [2.47, 6.48, 19.96], [2.51, 9.32, 19.96], [3.73, 7.66, 20.63], [1.24, 10.5, 20.63], [0.02, 6.48, 21.3], [4.96, 9.32, 21.3], [2.07, 10.89, 22.39], [2.91, 8.05, 22.39], [3.61, 9.94, 23.55], [1.37, 7.1, 23.55], [2.9, 6.2, 24.79], [2.06, 8.97, 24.74], [0.2, 10.88, 25.7], [4.8, 8.03, 25.83], [1.2, 9.53, 26.42], [3.7, 6.71, 26.47], [2.66, 10.47, 27.22], [2.25, 7.69, 27.35], [4.53, 6.34, 28.31], [0.18, 9.36, 28.09], [1.11, 7.52, 29.37], [3.58, 15.52, 6.56], [0.29, 16.4, 7.28], [4.37, 13.7, 7.14], [2.46, 12.06, 8.34], [2.59, 15.08, 8.36], [3.71, 13.25, 8.91], [1.11, 16.22, 9.02], [4.96, 12.06, 9.69], [0.07, 14.85, 9.66], [2.04, 16.55, 10.78], [2.89, 13.72, 10.68], [3.61, 15.62, 11.87], [1.37, 12.78, 11.87], [2.91, 11.83, 13.03], [2.07, 14.67, 13.03], [4.96, 16.24, 14.12], [0.02, 13.4, 14.12], [1.24, 15.06, 14.79], [3.73, 12.22, 14.79], [2.51, 16.24, 15.46], [2.47, 13.4, 15.46], [4.56, 11.83, 16.56], [0.42, 14.67, 16.56], [3.86, 15.62, 17.71], [1.12, 12.78, 17.71], [0.42, 16.57, 18.86], [4.56, 13.73, 18.86], [2.47, 12.16, 19.96], [2.51, 15.0, 19.96], [3.73, 13.34, 20.63], [1.24, 16.18, 20.63], [0.02, 12.16, 21.3], [4.96, 15.0, 21.3], [2.07, 16.57, 22.39], [2.91, 13.73, 22.39], [3.61, 15.62, 23.55], [1.37, 12.78, 23.55], [2.92, 11.78, 24.68], [2.05, 14.7, 24.67], [0.1, 16.54, 25.68], [4.79, 13.78, 25.6], [1.22, 15.19, 26.46], [3.74, 12.49, 26.32], [2.53, 16.39, 27.06], [2.29, 13.4, 26.93], [4.49, 12.08, 28.06], [0.51, 14.81, 28.17], [1.26, 13.11, 29.37], [1.39, 6.5, 41.44], [3.88, 6.5, 41.07], [2.64, 4.37, 41.06], [2.63, 8.63, 40.4], [2.61, 5.83, 38.99], [0.17, 7.18, 38.99], [2.64, 8.63, 37.66], [2.64, 4.37, 36.95], [3.88, 6.5, 36.94], [1.39, 6.5, 36.22], [3.84, 7.96, 34.83], [1.39, 9.32, 34.82], [1.29, 6.46, 33.5], [3.86, 6.48, 32.75], [2.6, 4.37, 32.87], [2.59, 8.58, 32.31], [3.9, 4.63, 28.62], [2.58, 5.58, 30.8], [3.88, 2.24, 41.44], [1.39, 2.24, 41.07], [0.15, 0.11, 41.06], [0.14, 4.37, 40.4], [0.12, 1.57, 38.99], [2.66, 2.92, 38.99], [0.15, 4.37, 37.66], [0.15, 0.11, 36.95], [1.39, 2.24, 36.94], [3.88, 2.24, 36.22], [1.3, 3.74, 34.92], [3.91, 5.08, 34.87], [3.91, 2.36, 33.57], [1.38, 2.29, 32.87], [0.18, 0.16, 32.95], [0.1, 4.39, 31.91], [4.87, 1.64, 30.94], [2.55, 2.95, 30.73], [1.39, 15.02, 41.44], [3.88, 15.02, 41.07], [2.64, 12.89, 41.06], [2.63, 0.11, 40.4], [2.61, 14.35, 38.99], [0.17, 15.7, 38.99], [2.64, 0.11, 37.66], [2.64, 12.89, 36.95], [3.88, 15.02, 36.94], [1.39, 15.02, 36.22], [3.84, 16.48, 34.94], [1.48, 0.81, 34.94], [1.46, 14.95, 33.53], [3.97, 15.02, 32.93], [2.67, 12.87, 32.6], [2.67, 0.17, 32.36], [2.89, 14.93, 30.77], [0.33, 15.83, 30.86], [3.88, 10.76, 41.44], [1.39, 10.76, 41.07], [0.15, 8.63, 41.06], [0.14, 12.89, 40.4], [0.12, 10.09, 38.99], [2.66, 11.44, 38.99], [0.15, 12.89, 37.66], [0.15, 8.63, 36.95], [1.39, 10.76, 36.94], [3.88, 10.76, 36.22], [1.4, 12.2, 34.79], [3.96, 13.5, 34.88], [3.98, 10.81, 33.63], [1.39, 10.77, 32.63], [0.1, 8.66, 32.65], [0.15, 12.97, 32.05], [3.49, 10.83, 31.06], [3.89, 10.49, 28.52]], "relaxed_positions_A": [[3.58, 4.16, 6.56], [0.29, 5.04, 7.28], [4.37, 2.34, 7.14], [2.46, 0.7, 8.34], [2.59, 3.71, 8.36], [3.71, 1.89, 8.91], [1.11, 4.85, 9.02], [4.96, 0.7, 9.69], [0.07, 3.49, 9.66], [2.04, 5.19, 10.78], [2.89, 2.36, 10.68], [3.61, 4.26, 11.87], [1.37, 1.42, 11.87], [2.91, 0.47, 13.03], [2.07, 3.31, 13.03], [4.96, 4.88, 14.12], [0.02, 2.04, 14.12], [1.24, 3.7, 14.79], [3.73, 0.86, 14.79], [2.51, 4.88, 15.46], [2.47, 2.04, 15.46], [4.56, 0.47, 16.56], [0.42, 3.31, 16.56], [3.86, 4.26, 17.71], [1.12, 1.42, 17.71], [0.42, 5.21, 18.86], [4.56, 2.37, 18.86], [2.47, 0.8, 19.96], [2.51, 3.64, 19.96], [3.73, 1.98, 20.63], [1.24, 4.82, 20.63], [0.02, 0.8, 21.3], [4.96, 3.64, 21.3], [2.07, 5.21, 22.39], [2.91, 2.37, 22.39], [3.61, 4.26, 23.55], [1.37, 1.42, 23.55], [2.96, 0.51, 24.63], [2.08, 3.32, 24.69], [0.19, 5.19, 25.74], [4.86, 2.36, 25.65], [1.17, 3.81, 26.43], [3.86, 0.95, 26.37], [2.7, 4.77, 27.15], [2.37, 1.98, 27.13], [4.76, 0.74, 28.02], [0.24, 3.59, 28.09], [1.74, 0.75, 28.87], [3.58, 9.84, 6.56], [0.29, 10.72, 7.28], [4.37, 8.02, 7.14], [2.46, 6.38, 8.34], [2.59, 9.4, 8.36], [3.71, 7.57, 8.91], [1.11, 10.54, 9.02], [4.96, 6.38, 9.69], [0.07, 9.17, 9.66], [2.04, 10.87, 10.78], [2.89, 8.04, 10.68], [3.61, 9.94, 11.87], [1.37, 7.1, 11.87], [2.91, 6.15, 13.03], [2.07, 8.99, 13.03], [4.96, 10.56, 14.12], [0.02, 7.72, 14.12], [1.24, 9.38, 14.79], [3.73, 6.54, 14.79], [2.51, 10.56, 15.46], [2.47, 7.72, 15.46], [4.56, 6.15, 16.56], [0.42, 8.99, 16.56], [3.86, 9.94, 17.71], [1.12, 7.1, 17.71], [0.42, 10.89, 18.86], [4.56, 8.05, 18.86], [2.47, 6.48, 19.96], [2.51, 9.32, 19.96], [3.73, 7.66, 20.63], [1.24, 10.5, 20.63], [0.02, 6.48, 21.3], [4.96, 9.32, 21.3], [2.07, 10.89, 22.39], [2.91, 8.05, 22.39], [3.61, 9.94, 23.55], [1.37, 7.1, 23.55], [2.91, 6.17, 24.73], [2.03, 9.05, 24.69], [0.16, 10.86, 25.78], [4.85, 8.03, 25.74], [1.19, 9.47, 26.49], [3.69, 6.75, 26.45], [2.64, 10.51, 27.28], [2.32, 7.77, 27.08], [4.46, 6.26, 28.18], [0.17, 9.31, 28.13], [0.2, 7.35, 30.25], [3.58, 15.52, 6.56], [0.29, 16.4, 7.28], [4.37, 13.7, 7.14], [2.46, 12.06, 8.34], [2.59, 15.08, 8.36], [3.71, 13.25, 8.91], [1.11, 16.22, 9.02], [4.96, 12.06, 9.69], [0.07, 14.85, 9.66], [2.04, 16.55, 10.78], [2.89, 13.72, 10.68], [3.61, 15.62, 11.87], [1.37, 12.78, 11.87], [2.91, 11.83, 13.03], [2.07, 14.67, 13.03], [4.96, 16.24, 14.12], [0.02, 13.4, 14.12], [1.24, 15.06, 14.79], [3.73, 12.22, 14.79], [2.51, 16.24, 15.46], [2.47, 13.4, 15.46], [4.56, 11.83, 16.56], [0.42, 14.67, 16.56], [3.86, 15.62, 17.71], [1.12, 12.78, 17.71], [0.42, 16.57, 18.86], [4.56, 13.73, 18.86], [2.47, 12.16, 19.96], [2.51, 15.0, 19.96], [3.73, 13.34, 20.63], [1.24, 16.18, 20.63], [0.02, 12.16, 21.3], [4.96, 15.0, 21.3], [2.07, 16.57, 22.39], [2.91, 13.73, 22.39], [3.61, 15.62, 23.55], [1.37, 12.78, 23.55], [2.91, 11.81, 24.68], [2.06, 14.68, 24.69], [0.08, 16.48, 25.67], [4.79, 13.75, 25.64], [1.23, 15.18, 26.45], [3.74, 12.43, 26.34], [2.54, 16.35, 27.04], [2.26, 13.36, 26.99], [4.51, 12.07, 28.1], [0.48, 14.84, 28.18], [1.2, 13.14, 29.28], [1.45, 6.61, 41.52], [3.94, 6.61, 41.16], [2.69, 4.48, 41.15], [2.69, 8.74, 40.49], [2.66, 5.93, 39.07], [0.23, 7.29, 39.07], [2.69, 8.74, 37.74], [2.69, 4.48, 37.03], [3.94, 6.61, 37.03], [1.45, 6.61, 36.31], [3.87, 8.08, 34.95], [1.44, 9.46, 34.93], [1.37, 6.6, 33.61], [3.91, 6.62, 32.82], [2.66, 4.49, 32.92], [2.61, 8.74, 32.47], [3.86, 4.61, 28.47], [2.59, 5.81, 30.8], [3.94, 2.35, 41.52], [1.45, 2.35, 41.16], [0.2, 0.22, 41.15], [0.2, 4.48, 40.49], [0.17, 1.67, 39.07], [2.72, 3.03, 39.07], [0.2, 4.48, 37.74], [0.2, 0.22, 37.03], [1.45, 2.35, 37.03], [3.94, 2.35, 36.31], [1.38, 3.83, 34.99], [3.97, 5.18, 34.96], [3.96, 2.41, 33.65], [1.49, 2.37, 32.92], [0.28, 0.26, 32.95], [0.18, 4.5, 32.22], [4.95, 1.82, 30.97], [2.65, 3.12, 30.74], [1.45, 15.13, 41.52], [3.94, 15.13, 41.16], [2.69, 13.0, 41.15], [2.69, 0.22, 40.49], [2.66, 14.46, 39.07], [0.23, 15.81, 39.07], [2.69, 0.22, 37.74], [2.69, 13.0, 37.03], [3.94, 15.13, 37.03], [1.45, 15.13, 36.31], [3.91, 16.59, 35.02], [1.54, 0.9, 35.01], [1.54, 15.09, 33.63], [4.05, 15.15, 33.02], [2.75, 12.98, 32.73], [2.78, 0.23, 32.4], [2.88, 14.81, 30.91], [0.33, 15.84, 30.85], [3.94, 10.87, 41.52], [1.45, 10.87, 41.16], [0.2, 8.74, 41.15], [0.2, 13.0, 40.49], [0.17, 10.19, 39.07], [2.72, 11.55, 39.07], [0.2, 13.0, 37.74], [0.2, 8.74, 37.03], [1.45, 10.87, 37.03], [3.94, 10.87, 36.31], [1.46, 12.33, 34.9], [4.0, 13.63, 34.98], [4.0, 10.94, 33.73], [1.42, 10.92, 32.72], [0.13, 8.81, 32.8], [0.23, 13.12, 32.09], [3.58, 10.97, 31.13], [3.9, 10.45, 28.54]], "largest_force_eV_per_A": 0.058}, "notes_on_the_results": {"known_limit": "Against measurements of liquid metals on crystals with a gap, this method's works of separation did worse than predicting no change. They are those of ideal, clean faces, and can be many times the measured ones, above all on diamond, SiC and nitrides. BiNbO₄'s gap here, which adds spin–orbit shifts from r²SCAN in VASP to HSE06's edges at a set of k-points, is probably wider than HSE06's own. ", "warnings": ["BiNbO₄'s bare levels, and so the dipole, are those of its partly filled plane, and may be far from a real surface's. So may the line-up, where the crystals hardly bond.", "The joined cell has rearranged, moving an atom of Bi in BiNbO₄ by 1.3 Å and an atom of Al in CuAl₂ by 3.5 Å, and another search could end elsewhere.", "The crystals have begun to react or mix, and the values include that. These atoms have lost at least half of their shortest bonds to their own crystal, and are bonded to the other: 1 Bi of BiNbO₄ (from O to Al) and 1 Al of CuAl₂ (from Cu to O)."]}, "run_times": ["structure search with the learned potential PET-MAD and D3 (216 atoms): 586 s on 16 vCPUs (Intel Xeon).", "r²SCAN+rVV10 potentials and edges of a bulk crystal in our DFT code (24 atoms): 6 s on 16 vCPUs (AMD EPYC).", "HSE06 band edges of a bulk crystal in our DFT code (24 atoms): 8 s on 60 vCPUs (AMD EPYC).", "r²SCAN+rVV10 relaxation of a slab in our DFT code, 5 runs (72 to 216 atoms): 42 to 1,728 s each on 16 vCPUs (AMD EPYC, Intel Xeon).", "r²SCAN+rVV10 single point of a slab in our DFT code, 2 runs (216 atoms): 339 to 396 s each on 60 vCPUs (Intel Xeon).", "r²SCAN+rVV10 single point of a slab in our DFT code, 3 runs (72 to 144 atoms): 43 to 243 s each on 16 vCPUs (AMD EPYC)."]}